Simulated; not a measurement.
{"formula": "BaPdCm2O5", "space_group": "P4/mbm", "property": "effective masses", "method": {"name": "r²SCAN without spin–orbit coupling or phonons, as the bare bands' conductivity masses, averaged over each edge's carriers at 300 K", "program": "The DFT code and BoltzTraP2 26.3.1", "known_error": "We have no test on magnets or on bands as narrow as its electrons', whose masses depend strongly on the functional, and whose real carriers often hop as small polarons."}, "notes": ["A carrier's mass is the harmonic mean over directions.", "The distance to the next band is the least at one k-point, among the states within 0.1 eV of the edge.", "The moments are held in their order, which a real crystal may have lost at 300 K. Another order, even of nearly the same energy, can halve or double a heavy mass.", "Values are capped at 50 mₑ. A heavier mass is only rough, and the interpolation's noise can make it far too light.", "In reality an actinide's 5f bands are much changed by spin–orbit coupling and by correlation, which are left out, so the figures for any edge that is made of them are only a rough guide.", "The remaining notes are on the crystal's structure and ground state.", "Nearly all the compounds of Cm from which the hull is built are copies of like elements' compounds, so a missing competing phase is likelier than usual.", "The gap in r²SCAN is typically 20 to 30% too narrow, by our tests.", "With spin–orbit coupling a gap in r²SCAN is usually too narrow, so it needn't be nearer the real one than the gap without.", "r²SCAN can choose the wrong magnetic order, or give one to a crystal that really has none."], "caution": "Some of these results are doubtful; see the notes after them.", "values": {"electron_mass_mₑ": 6.3, "electron_masses_by_direction_mₑ": {"in the ab plane": 4.6, "along c": 22}, "electron_density_of_states_mass_mₑ": 13, "effective_density_of_conduction_states_at_300_K_per_cm3": 1.2e+21, "distance_to_the_next_conduction_band_of_its_spin_eV": 0.0, "hole_mass_mₑ": 2.4, "hole_masses_by_direction_mₑ": {"in the ab plane": 1.6, "along c": "over 50"}, "hole_density_of_states_mass_mₑ": 4.9, "effective_density_of_valence_states_at_300_K_per_cm3": 2.7e+20, "distance_to_the_next_valence_band_of_its_spin_eV": 0.0}, "structure": {"cell": {"a": 6.699, "c": 5.918}, "sites": [["Ba", "2a", 0, 0, 0], ["Pd", "2d", 0, 0.5, 0], ["Cm", "4h", 0.1734, 0.6734, 0.5], ["O", "2b", 0, 0, 0.5], ["O", "8k", 0.3579, 0.8579, 0.2508]], "relaxed_in": "r²SCAN", "starting_structure": "a guess, made by putting other elements into another crystal's structure, with its cell estimated from like compounds, by learned potentials and a fit to DFT's volumes"}, "ground_state": {"method": "r²SCAN", "program": "dft", "energy_above_hull_meV_per_atom": 0, "magnetic_order": "antiferromagnetic"}, "notes_on_the_results": {"notes": ["Holes: 1.64 mₑ in the ab plane and 110 along c, with a harmonic mean of 2.43. Their density-of-states mass, with all bands and valleys, is 4.89 mₑ. Two bands of one spin meet at the edge, to within 5 meV.", "The gap of these bands, 2.18 eV, is well under HSE06's, 3.67, so their edges may be other states than the real ones, or have other shapes.", "The magnetic cell is twice as large as the crystal's primitive cell. That folds the bands, so the next band can be the same one, brought from another wavevector.", "The remaining notes are on the crystal's structure and ground state.", "The ground state's band edges weren't searched for again with spin–orbit coupling, so its gap with that may be too wide."]}, "run_times": {"this_property": ["r²SCAN single point with band energies, 10 runs (36 atoms, 72 k-points, spin-polarised): from 23 s (bands at 2 k-points) to 7.3 min (bands at 160 k-points) on 16 vCPUs, summing to 23 min.", "BoltzTraP2, band interpolation and Boltzmann transport (36 atoms, 24 bands, 358 irreducible k-points): 15 s on 4 vCPUs (AMD EPYC).", "Together these used 6.0 vCPU-hours."]}}